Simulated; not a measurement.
{"material": "P2₁/c La₂Si₂O₇(001) on Pnnm FeAs₂(010)", "family": "junctions of semiconductors and insulators", "design": {"substrate": "FeAs2", "film": "La2Si2O7", "fit": 1}, "method": "One abrupt interface between two stoichiometric slabs in vacuum, at 0 K, with the film strained to the substrate. Indices are on the axes of each space group's standard setting. Each crystal was relaxed beforehand in r²SCAN+rVV10 in VASP. The learned potential PET-MAD ranked its faces and endings, and with D3 chose the arrangement, and but for magnetic metals and some other magnets set the film's thinning and inner displacements and each slab's far face, which DFT holds as they are. r²SCAN+rVV10 in our DFT code (PAW, 480 eV, dipole correction) relaxed up to 6 Å on each side of the interface, and the same atoms of each slab alone, for up to three pairs of endings. The values are those of the pair with the highest work of separation less the cost of its two cuts, which is the potential's less what the bare slabs gain in DFT. Band edges are those of the unstrained bulk crystals in HSE06, plus any spin–orbit shift from r²SCAN in VASP, lined up by the atoms' potentials in each slab's middle, and followed to the interface along any field there.", "check_against_measurements": {"summary": "The valence offsets were compared with published measurements on 103 pairs, whatever face was measured, and the conduction offsets on 40, many of them derived from measured gaps. They were 0.91 and 0.93 eV off (root mean square). Half of the valence offsets were within 0.38 eV, but 19 missed by over 1 eV, and the worst by 3.9 eV. Sorted afterwards, those with a face that is said to be made neutral by a partly filled plane, or with a warning of a field, did no better than predicting no change, and those with a gap of over 6 eV were about 1.2 eV off. The work and the dipole are unchecked. About a fifth of the library was added after this comparison: most of its magnets, ordered alloys and semimetals, every crystal of over 24 atoms, and those with Pr, Nd or a noble gas.", "properties": {"valence offset": {"bar": "missed, with a mean error in a change of 0.92 eV, against a bar of 0.35 and 1.76 for predicting no change", "least_change_taken_as_resolved": "0.95 eV"}, "conduction offset": {"bar": "missed, with a mean error in a change of 0.70 eV, against a bar of 0.35 and 1.42 for predicting no change", "least_change_taken_as_resolved": "0.95 eV"}}}, "warnings": ["FeAs₂ is taken to have no magnetic order, and so has no spin here, whether or not r²SCAN would give it a moment.", "Only those faces of La₂Si₂O₇ that have small cells were tried, so it may have one of lower energy.", "Nothing tests how far the two crystals would react in time, or whether this interface could be grown. Other faces, endings or oxygen contents can give very different values."], "caution": "Some of these results are doubtful; see the notes after them.", "substrate": {"formula": "FeAs2", "space_group": "Pnnm", "lattice_lengths_A": [5.241, 5.952, 2.864], "face": "(010)", "cells_in_the_ending": 1, "outer_planes_before_relaxing": "As, Fe at 0.8 Å, As at 1.6 Å, As at 3.0 Å", "on_the_relaxed_bare_face": "each element's outermost atom lies at a depth of 0.0 Å for As and 1.0 Å for Fe", "hse06_gap_eV": 1.32, "r2scan_rvv10_gap_without_spin_orbit_coupling_eV": 0.52, "spin_orbit_coupling_included": true, "bare_ionisation_energy_eV": 5.91, "bare_electron_affinity_eV": 4.59}, "film": {"formula": "La2Si2O7", "space_group": "P2_1/c", "lattice_lengths_A": [5.424, 8.746, 14.177], "face": "(001)", "cells_in_the_ending": 1, "outer_planes_before_relaxing": "LaO₂, SiO at 0.9 Å, LaO₂ at 2.1 Å, O₂ at 2.4 Å", "on_the_relaxed_bare_face": "each element's outermost atom lies at a depth of 0.0 Å for O, 0.8 Å for La and 1.0 Å for Si", "note": "The lattice lengths are the unstrained crystal's, and the bare levels the strained film's.", "hse06_gap_eV": 6.95, "r2scan_rvv10_gap_without_spin_orbit_coupling_eV": 5.57, "spin_orbit_coupling_included": true, "bare_ionisation_energy_eV": 7.2, "bare_electron_affinity_eV": 0.25}, "fit": "1 cell of La₂Si₂O₇(001) on 3 of FeAs₂(010), with [100] along [100], in 45.0 Å² and 138 atoms; the film is strained by −1.8% and −3.4% in the plane and +2.1% along its normal", "values": {"valence_offset_eV": -2.87, "conduction_offset_eV": 2.75, "work_of_separation_J_per_m2": 0.53, "shortest_distance_across_A": 1.88, "interface_dipole_eV": -1.58, "alignment": "straddling (type I), with the lower conduction edge in FeAs₂ and the higher valence edge in FeAs₂"}, "standard_errors": {}, "definitions": {"valence_offset_eV": "The film's valence edge less the substrate's.", "conduction_offset_eV": "The film's conduction edge less the substrate's.", "work_of_separation_J_per_m2": "The energy to part the interface into two relaxed slabs, with the film still strained.", "shortest_distance_across_A": "The shortest distance between an atom of the substrate and one of the film.", "interface_dipole_eV": "How far joining raises the film's levels against the substrate's, from where a common vacuum level puts them."}, "search": ["the learned potential PET-MAD, with D3's dispersion, relaxed 32 placings of 2 pairs of endings, and has a work of separation of 0.81 J/m² for this one", "FeAs₂ ends, before relaxing and in one cell of its face, in As, Fe at 0.8 Å, As at 1.6 Å, As at 3.0 Å", "La₂Si₂O₇ ends, before relaxing and in one cell of its face, in LaO₂, SiO at 0.9 Å, LaO₂ at 2.1 Å, O₂ at 2.4 Å"], "other_endings": ["in the same DFT with La₂Si₂O₇ ending in LaO, O at 0.4 Å, SiO at 1.2 Å, LaO₂ at 2.4 Å, which ranks 0.13 J/m² behind: valence offset −2.44 eV, conduction offset +3.19 eV, dipole −2.03 eV and work of separation 0.59 J/m², with a bare ionisation energy of 6.32 eV for La₂Si₂O₇ and O–As nearest across (its joined cell's furthest atom, of O, moved 0.94 Å; less sure, for next to no gap in the joined cell)"], "bonding": "shortest distance across 1.88 Å (O–As, the film's atom first); contacts within 1.17 times their covalent radii and 0.7 Å of both atoms' shortest: O–As 2.2 per nm² at 1.88 Å, La–Fe 2.2 per nm² at 3.32 Å, La–As 4.4 per nm² at 3.41–3.54 Å", "structure": {"cell_A": [[0.0, 5.241, 0.0], [-8.591, 0.0, 0.0], [0.0, 0.0, 57.6]], "symbols": "As Fe As As Fe As As Fe As As Fe As As Fe As As Fe As As Fe As As Fe As As Fe As As Fe As As Fe As As Fe As As Fe As As Fe As As Fe As As Fe As As Fe As As Fe As As Fe As As Fe As As Fe As As Fe As As Fe As As Fe As O O La Si O O La O O O Si Si O O O La O O Si La O O O O La Si O O La O O O Si Si O O O La O O Si La O O O O La Si O O La O O O Si Si O O O La O O Si La O O", "substrate_atoms": 72, "positions_from_the_learned_potential_A": [[-5.72, 4.29, 6.81], [-4.3, 2.69, 7.77], [-5.72, 0.96, 8.46], [-4.29, 3.56, 9.84], [-5.72, 0.0, 10.63], [-4.29, 1.67, 11.45], [-5.73, 4.31, 12.77], [-4.3, 2.62, 13.59], [-5.73, 0.94, 14.4], [-4.3, 3.56, 15.74], [-5.73, 0.0, 16.56], [-4.3, 1.69, 17.38], [-5.73, 4.31, 18.72], [-4.3, 2.62, 19.54], [-5.73, 0.94, 20.36], [-4.3, 3.56, 21.7], [-5.73, 0.0, 22.51], [-4.3, 1.69, 23.33], [-5.72, 4.28, 24.64], [-4.3, 2.61, 25.49], [-5.71, 0.93, 26.24], [-4.28, 3.55, 27.68], [-5.67, 0.05, 28.35], [-4.25, 1.62, 29.45], [-2.86, 4.29, 6.81], [-1.43, 2.69, 7.77], [-2.86, 0.96, 8.46], [-1.43, 3.56, 9.84], [-2.86, 0.0, 10.63], [-1.43, 1.67, 11.45], [-2.86, 4.31, 12.77], [-1.43, 2.62, 13.59], [-2.86, 0.94, 14.4], [-1.43, 3.56, 15.74], [-2.86, 0.0, 16.56], [-1.43, 1.69, 17.38], [-2.86, 4.31, 18.72], [-1.43, 2.62, 19.54], [-2.86, 0.94, 20.36], [-1.43, 3.56, 21.7], [-2.86, 0.0, 22.51], [-1.43, 1.69, 23.33], [-2.87, 4.28, 24.64], [-1.44, 2.62, 25.47], [-2.88, 0.92, 26.25], [-1.46, 3.63, 27.6], [-2.89, 0.05, 28.33], [-1.5, 1.65, 29.1], [-8.59, 4.29, 6.81], [-7.16, 2.69, 7.77], [-8.59, 0.96, 8.46], [-7.16, 3.56, 9.84], [-8.59, 0.0, 10.63], [-7.16, 1.67, 11.45], [0.0, 4.31, 12.77], [-7.16, 2.62, 13.59], [0.0, 0.94, 14.4], [-7.16, 3.56, 15.74], [0.0, 0.0, 16.56], [-7.16, 1.69, 17.38], [0.0, 4.31, 18.72], [-7.16, 2.62, 19.54], [0.0, 0.94, 20.36], [-7.16, 3.56, 21.7], [0.0, 0.0, 22.51], [-7.16, 1.69, 23.33], [-0.01, 4.29, 24.64], [-7.16, 2.63, 25.48], [-0.01, 0.93, 26.24], [-7.15, 3.67, 27.58], [-0.03, 0.07, 28.35], [-7.14, 1.66, 28.94], [-0.22, 1.03, 49.97], [-1.08, 3.91, 50.79], [-2.06, 1.99, 50.21], [-0.0, 4.67, 49.82], [-7.05, 4.26, 49.87], [-5.93, 1.62, 48.53], [-5.36, 4.45, 48.49], [-2.93, 0.48, 48.46], [-0.57, 4.29, 48.28], [-3.0, 3.18, 48.32], [-2.11, 4.46, 47.81], [-6.26, 1.76, 46.98], [-5.54, 3.11, 46.44], [-7.81, 1.69, 46.49], [-5.43, 0.52, 46.29], [-3.24, 1.78, 46.22], [-2.25, 4.59, 46.21], [-1.37, 2.08, 44.96], [-8.38, 1.82, 44.97], [-5.82, 4.41, 44.3], [-7.76, 3.06, 44.14], [-8.1, 0.48, 44.09], [-3.8, 3.02, 43.99], [-3.49, 0.46, 43.97], [-1.51, 4.34, 43.79], [-4.09, 1.69, 43.12], [-5.66, 1.36, 43.1], [-6.47, 4.07, 41.92], [-7.53, 1.74, 41.88], [-1.12, 3.03, 41.73], [-3.53, 1.81, 41.6], [-1.23, 0.47, 41.54], [-2.0, 1.81, 41.06], [-6.35, 4.27, 40.32], [-7.12, 0.37, 39.84], [-4.82, 4.27, 39.79], [-7.22, 3.05, 39.66], [-0.81, 4.34, 39.51], [-1.87, 2.01, 39.47], [-2.69, 4.73, 38.3], [-4.25, 4.39, 38.27], [-6.83, 1.73, 37.59], [-4.86, 0.38, 37.42], [-4.54, 3.06, 37.4], [-0.25, 0.36, 37.3], [-0.58, 3.03, 37.24], [-2.53, 1.66, 37.08], [-8.57, 4.27, 36.41], [-6.99, 4.0, 36.39], [-6.02, 1.52, 35.23], [-5.08, 4.3, 35.2], [-2.92, 0.33, 35.07], [-0.55, 4.39, 34.89], [-2.83, 2.97, 34.92], [-2.1, 4.33, 34.37], [-6.19, 1.63, 33.64], [-5.35, 2.92, 33.09], [-7.74, 1.68, 33.22], [-5.36, 0.38, 32.98], [-3.06, 1.65, 32.82], [-2.43, 4.45, 32.82], [-1.2, 1.76, 31.62], [-8.28, 1.29, 31.72], [-5.89, 4.21, 31.09], [-7.25, 2.21, 30.74], [-7.94, 5.01, 31.35]], "relaxed_positions_A": [[-5.72, 4.29, 6.81], [-4.3, 2.69, 7.77], [-5.72, 0.96, 8.46], [-4.29, 3.56, 9.84], [-5.72, 0.0, 10.63], [-4.29, 1.67, 11.45], [-5.73, 4.31, 12.77], [-4.3, 2.62, 13.59], [-5.73, 0.94, 14.4], [-4.3, 3.56, 15.74], [-5.73, 0.0, 16.56], [-4.3, 1.69, 17.38], [-5.73, 4.31, 18.72], [-4.3, 2.62, 19.54], [-5.73, 0.94, 20.36], [-4.3, 3.56, 21.7], [-5.73, 0.0, 22.51], [-4.3, 1.69, 23.33], [-5.72, 4.28, 24.66], [-4.3, 2.6, 25.52], [-5.71, 0.92, 26.27], [-4.28, 3.54, 27.7], [-5.62, 0.04, 28.38], [-4.2, 1.48, 29.57], [-2.86, 4.29, 6.81], [-1.43, 2.69, 7.77], [-2.86, 0.96, 8.46], [-1.43, 3.56, 9.84], [-2.86, 0.0, 10.63], [-1.43, 1.67, 11.45], [-2.86, 4.31, 12.77], [-1.43, 2.62, 13.59], [-2.86, 0.94, 14.4], [-1.43, 3.56, 15.74], [-2.86, 0.0, 16.56], [-1.43, 1.69, 17.38], [-2.86, 4.31, 18.72], [-1.43, 2.62, 19.54], [-2.86, 0.94, 20.36], [-1.43, 3.56, 21.7], [-2.86, 0.0, 22.51], [-1.43, 1.69, 23.33], [-2.87, 4.28, 24.66], [-1.43, 2.62, 25.48], [-2.86, 0.92, 26.27], [-1.45, 3.55, 27.63], [-2.86, 0.02, 28.32], [-1.54, 1.67, 29.31], [-8.59, 4.29, 6.81], [-7.16, 2.69, 7.77], [-8.59, 0.96, 8.46], [-7.16, 3.56, 9.84], [-8.59, 0.0, 10.63], [-7.16, 1.67, 11.45], [0.0, 4.31, 12.77], [-7.16, 2.62, 13.59], [0.0, 0.94, 14.4], [-7.16, 3.56, 15.74], [0.0, 0.0, 16.56], [-7.16, 1.69, 17.38], [0.0, 4.31, 18.72], [-7.16, 2.62, 19.54], [0.0, 0.94, 20.36], [-7.16, 3.56, 21.7], [0.0, 0.0, 22.51], [-7.16, 1.69, 23.33], [-0.0, 4.29, 24.66], [-7.16, 2.62, 25.51], [-0.02, 0.94, 26.28], [-7.14, 3.66, 27.64], [-0.08, 0.07, 28.4], [-7.12, 1.62, 29.0], [0.23, 0.9, 50.31], [-0.63, 3.78, 51.13], [-1.61, 1.86, 50.55], [0.45, 4.54, 50.16], [-6.6, 4.13, 50.21], [-5.48, 1.49, 48.88], [-4.9, 4.32, 48.84], [-2.47, 0.35, 48.81], [-0.11, 4.16, 48.62], [-2.54, 3.05, 48.67], [-1.65, 4.33, 48.15], [-5.81, 1.63, 47.32], [-5.08, 2.98, 46.78], [-7.36, 1.56, 46.83], [-4.97, 0.39, 46.63], [-2.79, 1.65, 46.56], [-1.8, 4.46, 46.55], [-0.91, 1.95, 45.31], [-7.93, 1.69, 45.31], [-5.36, 4.28, 44.64], [-7.31, 2.93, 44.49], [-7.64, 0.35, 44.43], [-3.35, 2.89, 44.33], [-3.03, 0.33, 44.31], [-1.06, 4.21, 44.14], [-3.64, 1.56, 43.46], [-5.2, 1.23, 43.44], [-6.01, 3.94, 42.26], [-7.08, 1.6, 42.22], [-0.66, 2.9, 42.07], [-3.07, 1.68, 41.94], [-0.77, 0.34, 41.89], [-1.54, 1.68, 41.41], [-5.89, 4.14, 40.67], [-6.67, 0.24, 40.19], [-4.36, 4.14, 40.13], [-6.77, 2.92, 40.0], [-0.36, 4.21, 39.85], [-1.42, 1.88, 39.81], [-2.23, 4.6, 38.64], [-3.8, 4.26, 38.61], [-6.38, 1.6, 37.94], [-4.4, 0.25, 37.76], [-4.08, 2.93, 37.74], [0.21, 0.23, 37.64], [-0.13, 2.9, 37.59], [-2.07, 1.53, 37.43], [-8.11, 4.14, 36.75], [-6.53, 3.87, 36.74], [-5.61, 1.38, 35.52], [-4.62, 4.17, 35.54], [-2.46, 0.17, 35.42], [-0.08, 4.26, 35.22], [-2.35, 2.82, 35.29], [-1.63, 4.17, 34.72], [-5.7, 1.51, 33.93], [-4.79, 2.77, 33.42], [-7.18, 1.76, 33.36], [-4.93, 0.22, 33.29], [-2.59, 1.48, 33.21], [-1.98, 4.28, 33.17], [-0.79, 1.59, 32.02], [-7.85, 1.25, 31.95], [-5.51, 4.01, 31.44], [-7.06, 2.19, 30.78], [-7.43, 4.98, 31.64]], "largest_force_eV_per_A": 0.025}, "notes_on_the_results": {"warnings": ["The joined cell has next to no gap in r²SCAN, so the offsets depend on how the states there are filled."]}, "run_times": ["structure search with the learned potential PET-MAD and D3 (138 atoms): 532 s on 16 vCPUs (AMD EPYC).", "r²SCAN+rVV10 potentials and edges of a bulk crystal in our DFT code, 2 runs (6 to 44 atoms): 11 s each on 16 vCPUs (AMD EPYC).", "HSE06 band edges of a bulk crystal in our DFT code (6 atoms): 8 s on 16 vCPUs (AMD EPYC).", "HSE06 band edges of a bulk crystal in our DFT code (44 atoms): 19 s on 60 vCPUs (AMD EPYC).", "r²SCAN+rVV10 relaxation of a slab in our DFT code, 6 runs (66 to 138 atoms): 60 to 1,719 s each on 16 vCPUs (AMD EPYC, Intel Xeon).", "r²SCAN+rVV10 single point of a slab in our DFT code, 5 runs (66 to 138 atoms): 39 to 300 s each on 16 vCPUs (AMD EPYC, Intel Xeon)."]}